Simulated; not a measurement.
{"material": "Fm-3m Th(111) on P-3m1 La₂O₂S(0001)", "family": "metals on semiconductors and insulators", "design": {"substrate": "La2O2S", "film": "Th", "fit": 1}, "method": "One abrupt interface between two stoichiometric slabs in vacuum, at 0 K, with the film strained to the substrate. Indices are on the axes of each space group's standard setting. Each crystal was relaxed beforehand in r²SCAN+rVV10 in VASP. The learned potential PET-MAD ranked its faces and endings, and with D3 chose the arrangement, and but for magnetic metals and some other magnets set the film's thinning and inner displacements and each slab's far face, which DFT holds as they are. r²SCAN+rVV10 in our DFT code (PAW, 480 eV, dipole correction) relaxed up to 6 Å on each side of the interface, and the same atoms of each slab alone, for up to three pairs of endings. The values are those of the pair with the highest work of separation less the cost of its two cuts, which is the potential's less what the bare slabs gain in DFT. Band edges are those of the unstrained bulk crystals in HSE06, plus any spin–orbit shift from r²SCAN in VASP, lined up by the atoms' potentials in each slab's middle, and followed to the interface along any field there.", "check_against_measurements": {"summary": "The barriers were compared with published measurements on 249 pairs, whatever face was measured and with a pair's two barriers related by its measured gap, and were 0.45 eV off for electrons and 0.53 for holes (root mean square), with the largest misses on wide gaps. Their differences between two substrates under one metal beat predicting none, though for electrons only narrowly without the gaps of over 5 eV, but those between two metals on one substrate didn't: they were 0.44 eV off against 0.38, though 70% of those measured at 0.2 eV or more had the right sign. The works were compared with those of 62 pairs, mostly from liquid drops on ceramics or glass and then raised by 28% (the median by which the solid metals' calculated surface energies exceed their liquids' measured surface tensions), and were 0.76 J/m² too high on average, most of all on nitrides, SiC and diamond, and their differences were worse than predicting none (1.04 against 0.54 J/m²). The dipole is unchecked. Where two metals' barriers were calculated to differ by 0.65 eV or more, the measured difference was typically a third of that, so a ranking of metals is the calculation's, and may not hold in real contacts. The 25 electron barriers that were calculated at 0.6 eV or less, with 1.5 eV or more for holes, were 0.5 eV too low on average. About a fifth of the library was added after this comparison: most of its magnets, ordered alloys and semimetals, every crystal of over 24 atoms, and those with Pr, Nd or a noble gas. Eleven electron barriers with those metals, seven of them Cr's, were then 0.77 eV off, or 0.43 without Cr on BN, which was 2.2 eV too low. Three more were stopped unfinished.", "properties": {"electron barrier": {"bar": "missed, with an error in a change of substrate of 0.63 eV, against a bar of 0.40 and 1.31 for predicting no change", "least_change_taken_as_resolved": "0.65 eV"}, "hole barrier": {"bar": "missed, with an error in a change of substrate of 0.80 eV, against a bar of 0.40 and 1.71 for predicting no change", "least_change_taken_as_resolved": "0.8 eV"}}, "failed": {"a barrier's change between two metals on one substrate": "an error of 0.44 eV, against a bar of 0.40 and 0.38 for predicting no change", "work of separation": "an error in a change of 1.04 J/m², against a bar of 0.45 and 0.54 for predicting no change"}}, "known_limit": "Against measurements of liquid metals on crystals with a gap, this method's works of separation did worse than predicting no change. They are those of ideal, clean faces, and can be many times the measured ones, above all on diamond, SiC and nitrides.", "warnings": ["Nothing tests how far the two crystals would react in time, or whether this interface could be grown. Other faces, endings or oxygen contents can give very different values."], "substrate": {"formula": "La2O2S", "space_group": "P-3m1", "lattice_lengths_A": [4.042, 4.042, 6.931], "face": "(0001)", "cells_in_the_ending": 1, "outer_planes_before_relaxing": "O, La at 0.6 Å, S at 2.6 Å", "on_the_relaxed_bare_face": "each element's outermost atom lies at a depth of 0.0 Å for O, 0.6 Å for La and 2.5 Å for S", "hse06_gap_eV": 4.08, "r2scan_rvv10_gap_without_spin_orbit_coupling_eV": 3.34, "spin_orbit_coupling_included": true, "bare_ionisation_energy_eV": 5.58, "bare_electron_affinity_eV": 1.49}, "film": {"formula": "Th", "space_group": "Fm-3m", "lattice_lengths_A": [5.022, 5.022, 5.022], "face": "(111)", "cells_in_the_ending": 1, "outer_planes_before_relaxing": "Th, Th at 2.9 Å", "note": "The lattice lengths are the unstrained crystal's, and the bare levels the strained film's.", "bare_work_function_eV": 3.61}, "fit": "4 cells of Th(111) on 3 of La₂O₂S(0001), with [1-10] along [1-100], in 42.5 Å² and 61 atoms; the film is strained by −1.4% and −1.4% in the plane and +1.0% along its normal", "values": {"electron_barrier_eV": 0.52, "hole_barrier_eV": 3.56, "work_of_separation_J_per_m2": 1.18, "shortest_distance_across_A": 2.38, "interface_dipole_eV": 1.59}, "standard_errors": {}, "definitions": {"electron_barrier_eV": "The substrate's conduction edge less the Fermi level.", "hole_barrier_eV": "The Fermi level less the substrate's valence edge.", "work_of_separation_J_per_m2": "The energy to part the interface into two relaxed slabs, with the film still strained.", "shortest_distance_across_A": "The shortest distance between an atom of the substrate and one of the film.", "interface_dipole_eV": "How far joining raises the film's levels against the substrate's, from where a common vacuum level puts them."}, "search": ["the learned potential PET-MAD, with D3's dispersion, relaxed 32 placings, and has a work of separation of 1.39 J/m² for this one", "La₂O₂S ends, before relaxing and in one cell of its face, in O, La at 0.6 Å, S at 2.6 Å"], "other_endings": [], "bonding": "shortest distance across 2.38 Å (Th–O, the film's atom first); contacts within 1.17 times their covalent radii and 0.7 Å of both atoms' shortest: Th–O 7.1 per nm² at 2.38–2.39 Å, Th–La 2.4 per nm² at 3.43 Å", "structure": {"cell_A": [[0.0, 7.002, 0.0], [-6.064, -3.501, 0.0], [0.0, 0.0, 43.2]], "symbols": "O La S La O O La S La O O La S La O O La S La O O La S La O O La S La O O La S La O O La S La O O La S La O Th Th Th Th Th Th Th Th Th Th Th Th Th Th Th Th", "substrate_atoms": 45, "positions_from_the_learned_potential_A": [[-4.05, 2.33, 6.56], [-2.03, 1.16, 7.13], [-4.05, 0.0, 9.1], [-4.05, 2.33, 11.06], [-2.02, 1.17, 11.69], [-4.04, 2.33, 13.47], [-2.02, 1.17, 14.1], [-4.04, -0.0, 16.04], [-4.04, 2.33, 17.98], [-2.02, 1.17, 18.62], [-4.04, 2.33, 20.4], [-2.03, 1.17, 20.99], [-4.04, 0.09, 23.01], [-4.04, 2.33, 25.11], [-1.9, 1.1, 25.59], [-0.01, 2.33, 6.56], [-4.05, -2.34, 7.13], [-0.0, 0.0, 9.1], [-0.01, 2.33, 11.06], [-4.04, -2.33, 11.69], [-0.0, 2.33, 13.47], [-4.04, -2.33, 14.1], [0.0, 0.0, 16.04], [-0.0, 2.33, 17.98], [-4.04, -2.33, 18.62], [-0.0, 2.33, 20.4], [-4.04, -2.34, 20.99], [-5.99, 3.46, 23.0], [-0.0, 2.33, 24.74], [-4.04, -2.2, 25.59], [-2.03, 5.83, 6.56], [-0.01, 4.66, 7.13], [-2.03, 3.5, 9.1], [-2.03, -1.17, 11.06], [-0.0, 4.67, 11.69], [-2.02, 5.83, 13.47], [-0.0, 4.67, 14.1], [-2.02, 3.5, 16.04], [-2.02, 5.83, 17.98], [-0.0, 4.67, 18.62], [-2.02, 5.83, 20.4], [-0.0, 4.67, 20.99], [-2.1, 3.46, 23.01], [-2.03, -1.17, 24.75], [-0.12, 4.6, 25.58], [-4.02, -1.15, 36.64], [-5.03, 0.57, 33.88], [-0.09, 5.91, 31.1], [-0.67, 4.29, 27.86], [-4.02, 2.35, 36.64], [-5.03, 4.07, 33.88], [-0.02, 2.36, 30.87], [-1.34, 0.77, 27.88], [-0.99, 0.6, 36.64], [-2.0, 2.32, 33.88], [-2.98, 4.14, 31.13], [-4.03, 2.34, 28.71], [-0.99, 4.1, 36.64], [-2.0, 5.82, 33.88], [-3.06, 0.52, 31.14], [-4.04, -1.55, 27.87]], "relaxed_positions_A": [[-4.05, 2.33, 6.56], [-2.03, 1.16, 7.13], [-4.05, 0.0, 9.1], [-4.05, 2.33, 11.06], [-2.02, 1.17, 11.69], [-4.04, 2.33, 13.47], [-2.02, 1.17, 14.1], [-4.04, 0.0, 16.04], [-4.04, 2.33, 17.98], [-2.02, 1.17, 18.62], [-4.04, 2.33, 20.4], [-2.02, 1.17, 21.03], [-4.04, 0.08, 22.99], [-4.04, 2.33, 25.22], [-1.85, 1.06, 25.62], [-0.01, 2.33, 6.56], [-4.05, -2.34, 7.13], [-0.0, 0.0, 9.1], [-0.01, 2.33, 11.06], [-4.04, -2.33, 11.69], [0.0, 2.33, 13.47], [-4.04, -2.33, 14.1], [0.0, 0.0, 16.04], [0.0, 2.33, 17.98], [-4.04, -2.33, 18.62], [0.0, 2.33, 20.4], [-4.04, -2.34, 21.04], [-5.99, 3.46, 22.99], [0.0, 2.33, 24.78], [-4.03, -2.14, 25.63], [-2.03, 5.83, 6.56], [-0.01, 4.66, 7.13], [-2.03, 3.5, 9.1], [-2.03, -1.17, 11.06], [0.0, 4.67, 11.69], [-2.02, 5.83, 13.47], [0.0, 4.67, 14.1], [-2.02, 3.5, 16.04], [-2.02, 5.83, 17.98], [0.0, 4.67, 18.62], [-2.02, 5.83, 20.4], [0.0, 4.67, 21.04], [-2.09, 3.46, 22.99], [-2.02, -1.17, 24.78], [-0.18, 4.57, 25.63], [-4.07, -1.13, 36.79], [-5.09, 0.59, 34.03], [-0.08, 5.91, 31.17], [-0.72, 4.24, 27.93], [-4.07, 2.37, 36.79], [-5.09, 4.09, 34.03], [-0.01, 2.37, 30.99], [-1.32, 0.78, 27.93], [-1.04, 0.62, 36.79], [-2.06, 2.34, 34.03], [-2.98, 4.13, 31.16], [-4.08, 2.32, 28.65], [-1.04, 4.12, 36.79], [-2.06, 5.84, 34.03], [-3.06, 0.53, 31.16], [-4.07, -1.51, 27.93]], "largest_force_eV_per_A": 0.062}, "run_times": ["structure search with the learned potential PET-MAD and D3 (61 atoms): 115 s on 16 vCPUs (Intel Xeon).", "r²SCAN+rVV10 potentials and edges of a bulk crystal in our DFT code (5 atoms): 5 s on 16 vCPUs (AMD EPYC).", "HSE06 band edges of a bulk crystal in our DFT code (5 atoms): 8 s on 16 vCPUs (AMD EPYC).", "r²SCAN+rVV10 relaxation of a slab in our DFT code (61 atoms): 1,336 s on 16 vCPUs (AMD EPYC).", "r²SCAN+rVV10 single point of a slab in our DFT code, 2 runs (16 to 61 atoms): 90 to 694 s each on 16 vCPUs (AMD EPYC, Intel Xeon).", "r²SCAN+rVV10 relaxation of a slab in our DFT code (45 atoms): 51 s on 16 vCPUs (AMD EPYC).", "r²SCAN+rVV10 single point of a slab in our DFT code (45 atoms): 74 s on 16 vCPUs (AMD EPYC).", "r²SCAN+rVV10 relaxation of a slab in our DFT code (16 atoms): 192 s on 16 vCPUs (AMD EPYC)."]}